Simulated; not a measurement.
{"formula": "HfP2Se6", "space_group": "Fdd2", "property": "effective masses", "method": {"name": "r²SCAN+rVV10 without spin–orbit coupling or phonons, as the bare bands' conductivity masses, averaged over each edge's carriers at 300 K", "program": "The DFT code and BoltzTraP2 26.3.1", "known_error": "In our tests against HSE06 with spin–orbit coupling, r²SCAN's mean masses were 8% off for the electrons of 12 semiconductors and 13% off for the holes of nine, which were mostly too light."}, "notes": ["A carrier's mass is the harmonic mean over directions.", "The distance to the next band is the least at one k-point, among the states within 0.1 eV of the edge.", "Coordinates of k are in the reciprocal axes of the conventional cell.", "The remaining notes are on the crystal's structure and ground state.", "The gap in r²SCAN+rVV10 is typically 20 to 30% too narrow, by our tests."], "values": {"electron_mass_mₑ": 1.2, "electron_masses_by_direction_mₑ": {"along c": 0.62, "along a": 1.6, "along b": 4.1}, "electron_density_of_states_mass_mₑ": 1.6, "effective_density_of_conduction_states_at_300_K_per_cm3": 5.2e+19, "conduction_bottom_at": "Γ", "distance_to_the_next_conduction_band_eV": 0.15, "hole_mass_mₑ": 1.9, "hole_masses_by_direction_mₑ": {"along c": 1.0, "along a": 3.3, "along b": 3.3}, "hole_density_of_states_mass_mₑ": 4.4, "effective_density_of_valence_states_at_300_K_per_cm3": 2.3e+20, "valence_top_at": "near k = (0.44, 0.17, 0)", "distance_to_the_next_valence_band_eV": 0.1}, "structure": {"cell": {"a": 7.989, "b": 11.564, "c": 22.62}, "sites": [["Hf", "8a", 0, 0, 0], ["P", "16b", 0.1089, 0.0601, 0.1619], ["Se", "16b", 0.0023, 0.2337, 0.1708], ["Se", "16b", 0.0117, 0.23, 0.989], ["Se", "16b", 0.0061, 0.2707, 0.3298]], "relaxed_in": "r²SCAN+rVV10", "starting_structure": "a guess, made by putting other elements into another crystal's structure, and relaxing or resizing it with learned potentials"}, "ground_state": {"method": "r²SCAN+rVV10", "program": "dft", "energy_above_hull_meV_per_atom": 0, "magnetic_order": "none"}, "run_times": {"this_property": ["r²SCAN+rVV10 single point with band energies, 5 runs (18 atoms, 25 k-points): from 16 s (bands at 27 k-points) to 2.3 min (bands at 320 k-points) on 16 vCPUs (AMD EPYC), summing to 6.7 min.", "r²SCAN+rVV10 single point with band energies (18 atoms, 25 k-points, bands at 1 k-point): 25 s on 4 vCPUs (AMD EPYC).", "BoltzTraP2, band interpolation and Boltzmann transport (18 atoms, 8 bands, 403 irreducible k-points): 4 s on 4 vCPUs (AMD EPYC).", "Together these used 1.8 vCPU-hours."]}}